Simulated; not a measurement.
{"formula": "Sc5SiO5", "space_group": "C2/m", "property": "Bader charges", "method": {"name": "r²SCAN, with Bader's analysis of the density", "program": "our DFT code", "known_error": "In our tests on over 100 crystals, our DFT code's and VASP's mean charges of an element differed by 0.01 e in the median, and by about 0.3 e at most, in perchlorates, where our DFT code's match a calculation with all the electrons."}, "notes": ["Sites are numbered by element in the order of the structure's list, and are given only where an element's atoms differ by 0.05 e or more.", "A Bader charge is not an oxidation state: in a salt it's usually smaller, and in an alloy it also counts how the atoms share the space.", "Our own script averages the atoms' charges, and gives any maximum of the density on a bond between two like atoms of a non-metal or metalloid to those atoms.", "Electrons between the atoms, as in an electride, count as an atom's unless the density has a maximum there."], "caution": "The crystal's structure or ground state is in some doubt; see the notes after the results.", "structure": {"cell": {"a": 11.006, "b": 4.728, "c": 6.757, "beta": 116.22}, "sites": [["Sc", "2a", 0, 0, 0], ["Sc", "4i", 0.2799, 0, 0.6656], ["Sc", "4i", 0.3526, 0, 0.2025], ["Si", "2b", 0, 0.5, 0], ["O", "2d", 0, 0.5, 0.5], ["O", "4i", 0.1721, 0, 0.8433], ["O", "4i", 0.2025, 0, 0.3225]], "relaxed_in": "r²SCAN", "starting_structure": "a guess, made by putting other elements into a known structure and scaling its cell"}, "values": {"mean_charges_e": {"Sc": 1.81, "Si": -1.9, "O": -1.43}, "charges_of_unlike_sites_e": {"Sc1": 1.64, "Sc2": 1.79, "Sc3": 1.9, "O1": -1.33, "O2": -1.44, "O3": -1.46}, "mean_basin_volumes_Å3": {"Sc": 10.1, "Si": 26.0, "O": 16.2}}, "ground_state": {"method": "r²SCAN", "program": "our DFT code", "energy_above_hull_meV_per_atom": 429, "magnetic_order": "none"}, "notes_on_the_results": {"notes": ["The remaining notes are on the crystal's structure and ground state.", "The crystal's relaxation moved far from the starting structure."]}, "run_times": {"this_property": ["Our DFT code, r²SCAN single point with Bader charges (11 atoms, 576 k-points): 9 s on 16 vCPUs (AMD EPYC)."]}}